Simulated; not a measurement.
{"property": "binding of a point defect to a dislocation", "host": "Ir", "host_structure": "fcc", "dislocation": "1/2⟨110⟩ edge dislocation", "burgers_vector": "1/2⟨110⟩, 2.71 Å long", "line": "⟨112⟩", "glide_plane": "{111}", "defect": "Sn in place of Ir", "series": ["Substitutes for Ir, and its vacancy, at the 1/2⟨110⟩ edge dislocation in Ir, by defect", "Sn in place of Ir at the dislocations of Ir, by dislocation", "Substitutional Sn at the 1/2⟨110⟩ edge dislocation in fcc elements, by host"], "definition": "The defect's energy in the perfect crystal less that at its best place found at the core, each over the same cell without it, so that a positive value means attraction. The defect is defined by the atoms added and removed, and may take any shape.", "cell": "A periodic cell of 744 atoms, 9.4 Å long along the line, has two straight dislocations of opposite sign. Each lies 24 Å from the nearest other, and the cell was strained to cancel its mean normal stresses across the line, which leaves shear stresses of up to 1.7 GPa. Like dislocations repeat every 42 Å on a glide plane, which makes a split or spread core narrower than a lone one. One dislocation takes the defect.", "method": "Plane-wave PAW DFT in our DFT code, at 0 K, with no vibrations or spin–orbit coupling. Every run has a cutoff of 330 eV (the middle of its fade, and below the program's default for many elements), with our DFT code's larger frozen core for Ir, and Gaussian smearing of 0.25 eV. PBEsol relaxed the structures, at its own lattice. The values in r²SCAN and RPBE are single points on those, scaled to each one's own volume. Each supercell's energy follows our DFT code's search for lower electronic states, magnetic ones included. The reference is a perfect supercell of 288 atoms with the same length along the line. Forces are under 0.02 eV/Å, with the atoms over 11 Å across the line from the defect held, on a 1×1×2 k-mesh that is shifted by a quarter step. Half-shifted meshes of 2×2×7 and 3×3×7 in the two cells, run from the same moments with no new search, change PBEsol's binding by -0.06 eV, which is added to each method's value. They also decide between places within 0.08 eV.", "search": "At the core the learned potential PET-MAD made 47 relaxations, from unlike sites and from random leaps. DFT relaxed 5 structures: the lowest of those and some sites picked for their strain or bonding. The perfect crystal was searched likewise, with 1 in DFT.", "known_errors": "This kind of calculation narrowly missed its check against measurements. r²SCAN gave 9 of 13 bindings within a factor of 1.5 (median error 18%), while H in Al, N in Fe, O in Ta and Ag in Al were 36 to 70% too weak. Differences between like cases had 13 of 16 signs right, but a median error of 53%, where 50% was allowed. That covers only the hosts Al, Fe, Ni, Cu, Ag, Ta and W. In a test with embedded-atom potentials, this cell bound a vacancy 16% more strongly in Al and 26% more strongly in Cu than a cell over twice as wide. In 5 DFT repeats, a line at least half as long again changed the binding by 0.015 eV (3%) on average. In 11 random cases, a search twice as wide and from another seed changed none by over 0.03 eV (3%). On nine bindings in Al, Cu, Mo and W, eight of them in smaller cells, r²SCAN in VASP differed by 0.012 eV (2%) on average, and by at most 0.035 eV (9%). On 27 in Al, Nb and Ta it differed by 0.029 eV (4%) on average, and most for Fe, whose moments differed too: by 0.12 eV (14%) in Ta, and by 0.23 eV in Nb, where our DFT code found no binding. In 58 tests of r²SCAN, PBEsol and RPBE on small cells, these settings gave forces within 0.5% of those at 600 eV with the default cores.", "binding_energy_eV": {"PBEsol": 1.35, "r²SCAN": 1.46, "RPBE": 1.35}, "agreement": "All find attraction. They span 0.11 eV, or 8% of their mean size.", "by_place": {"about": "PBEsol's binding at each unlike place that it relaxed, on the relaxations' mesh, plus the finer meshes' change of the best place's binding. So the other rows can be 0.1 eV off.", "columns": ["x from the core's middle (Å)", "y", "the clean site's volume (% over the crystal's)", "nearest atoms", "binding (eV)"], "rows": [[-1.7, 1.3, 6.9, "12 Ir at 2.61–3.25 Å", 1.35], [-3.1, 1.3, 8.3, "12 Ir at 2.65–3.24 Å", 1.28], [-4.1, -0.8, -2.1, "11 Ir at 2.59–2.88 Å", 0.12], [18.2, -0.3, 0.0, "12 Ir at 2.74–2.78 Å", -0.01, "between the dislocations"], [3.7, -3.2, -3.4, "12 Ir at 2.63–2.81 Å", -0.29]]}, "structures_in_PBEsol": {"about": "Of the main states. Atoms are given in Å from the guest, with z along the line, and at the core y normal to {111}. The crystal's nearest neighbours are 2.71 Å apart. A Löwdin charge depends on its basis, and suits only a comparison of the two places.", "clean_core": {"atoms_unlike_the_crystal's_by_common_neighbour_analysis_in_4.69_ang_of_line": {"hcp": 8, "other": 9}}, "at_the_core": {"ang_from_the_core's_middle": 2.2, "side": "away from the extra half-plane (stretched)", "clean_site's_Voronoi_volume_percent_over_the_crystal's": 6.9, "nearest_atoms": "12 Ir at 2.61–3.25 Å", "ang_off_its_site": 0.04, "host_atoms_that_moved_over_0.3_bonds": 0, "Lowdin_charge_e": -0.27, "moment_added_to_the_cell_muB": 0.0, "atoms": ["Sn 0.00 0.00 0.00", "Ir 0.22 -2.28 -1.25", "Ir -1.58 2.09 0.54", "Ir 1.67 2.06 0.58", "Ir -0.13 1.99 -1.90", "Ir -1.38 -0.03 2.45", "Ir -1.08 -2.34 1.17", "Ir 1.61 -0.08 2.40", "Ir 1.70 -0.04 -2.33", "Ir 1.50 -2.35 1.11", "Ir 3.21 -0.06 -0.06", "Ir -1.85 -0.08 -2.64", "Ir -3.23 -0.02 -0.28", "Ir -2.33 -2.30 -1.18", "Ir 0.16 2.07 2.98", "Ir 2.76 -2.35 -1.23"]}, "in_the_perfect_crystal": {"nearest_atoms": "12 Ir at 2.75–2.76 Å", "ang_off_its_site": 0.0, "host_atoms_that_moved_over_0.3_bonds": 0, "Lowdin_charge_e": -0.25, "moment_added_to_the_cell_muB": 0.0, "atoms": ["Sn 0.00 0.00 0.00", "Ir -1.38 0.00 -2.38", "Ir 1.38 0.00 2.38", "Ir -1.38 0.00 2.38", "Ir 1.38 0.00 -2.38", "Ir 1.38 -2.25 -0.79", "Ir -1.38 2.25 0.79", "Ir 0.00 2.25 -1.59", "Ir 0.00 -2.25 1.59", "Ir -1.38 -2.25 -0.79", "Ir 1.38 2.25 0.79", "Ir 2.76 0.00 0.00", "Ir -2.76 0.00 0.00", "Ir 0.00 -2.21 -3.12", "Ir 0.00 2.21 3.12", "Ir 2.71 -2.21 1.56", "Ir -2.71 2.21 -1.56", "Ir 2.71 2.21 -1.56", "Ir -2.71 -2.21 1.56"]}}, "run_times": ["PBEsol relaxation of the host alone in the dipole's cell, with a search for lower electronic states, in our DFT code (744 atoms): 332 s on one H200.", "a search of a defect's sites and shapes, with the learned potential PET-MAD, 2 runs (288 to 744 atoms): 125 to 538 s each on 16 vCPUs (AMD EPYC).", "PBEsol relaxation of the defect in the dipole's cell, with a search for lower electronic states, in our DFT code, 3 runs (744 atoms): 301 to 314 s each on one H200.", "PBEsol relaxation of the defect in the dipole's cell, with a search for lower electronic states, in our DFT code, 2 runs (744 atoms): 295 to 346 s each on one H100.", "PBEsol single point of the host alone in the dipole's cell, on a finer mesh, in our DFT code (744 atoms): 432 s on one H100.", "PBEsol single point of the defect in the dipole's cell, on a finer mesh, in our DFT code, 2 runs (744 atoms): 325 to 333 s each on one H200.", "r²SCAN single point of the defect in the dipole's cell, with a search for lower electronic states, in our DFT code (744 atoms): 456 s on one H200.", "r²SCAN single point of the host alone in the dipole's cell, with a search for lower electronic states, in our DFT code (744 atoms): 437 s on one H100.", "RPBE single point of the defect in the dipole's cell, with a search for lower electronic states, in our DFT code (744 atoms): 293 s on one H100.", "RPBE single point of the host alone in the dipole's cell, with a search for lower electronic states, in our DFT code (744 atoms): 259 s on one H100.", "PBEsol relaxation of the host alone in the perfect supercell, with a search for lower electronic states, in our DFT code (288 atoms): 1,248 s on 16 vCPUs (AMD EPYC).", "PBEsol relaxation of the defect in the perfect supercell, with a search for lower electronic states, in our DFT code (288 atoms): 1,524 s on 16 vCPUs (AMD EPYC).", "PBEsol single point of the host alone in the perfect supercell, on a finer mesh, in our DFT code (288 atoms): 49 s on one H200.", "PBEsol single point of the defect in the perfect supercell, on a finer mesh, in our DFT code (288 atoms): 47 s on one H200.", "r²SCAN single point of the defect in the perfect supercell, with a search for lower electronic states, in our DFT code (288 atoms): 2,192 s on 16 vCPUs (AMD EPYC).", "r²SCAN single point of the host alone in the perfect supercell, with a search for lower electronic states, in our DFT code (288 atoms): 2,017 s on 16 vCPUs (AMD EPYC).", "RPBE single point of the defect in the perfect supercell, with a search for lower electronic states, in our DFT code (288 atoms): 1,553 s on 16 vCPUs (AMD EPYC).", "RPBE single point of the host alone in the perfect supercell, with a search for lower electronic states, in our DFT code (288 atoms): 1,355 s on 16 vCPUs (AMD EPYC)."]}